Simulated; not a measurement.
{"formula": "Mg4Rh3", "space_group": "I4/mmm", "property": "Bader charges", "method": {"name": "r²SCAN, with Bader's analysis of the density", "program": "our DFT code", "known_error": "In our tests on over 100 crystals, our DFT code's and VASP's mean charges of an element differed by 0.01 e in the median, and by about 0.3 e at most, in perchlorates, where our DFT code's match a calculation with all the electrons."}, "notes": ["Sites are numbered by element in the order of the structure's list, and are given only where an element's atoms differ by 0.05 e or more.", "A Bader charge is not an oxidation state: in a salt it's usually smaller, and in an alloy it also counts how the atoms share the space.", "Our own script averages the atoms' charges, and gives any maximum of the density on a bond between two like atoms of a non-metal or metalloid to those atoms.", "Electrons between the atoms, as in an electride, count as an atom's unless the density has a maximum there."], "values": {"mean_charges_e": {"Mg": 1.53, "Rh": -2.04}, "charges_of_unlike_sites_e": {"Mg1": 1.48, "Mg2": 1.58, "Rh1": -1.64, "Rh2": -2.25}, "mean_basin_volumes_Å3": {"Mg": 5.9, "Rh": 28.6}}, "structure": {"cell": {"a": 3.131, "c": 22.348}, "sites": [["Mg", "4e", 0, 0, 0.2983], ["Mg", "4e", 0, 0, 0.4318], ["Rh", "2a", 0, 0, 0], ["Rh", "4e", 0, 0, 0.1386]], "relaxed_in": "r²SCAN", "starting_structure": "a guess, made by putting other elements into another crystal's structure, and relaxing or resizing it with learned potentials"}, "ground_state": {"method": "r²SCAN", "program": "our DFT code", "energy_above_hull_meV_per_atom": 6, "magnetic_order": "none"}, "run_times": {"this_property": ["Our DFT code, r²SCAN single point with Bader charges (7 atoms, 1,024 k-points): 19 s on 4 vCPUs (AMD EPYC)."]}}